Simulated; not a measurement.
{"formula": "Cs3VO3S", "space_group": "P2_1/m", "property": "Bader charges", "method": {"name": "r²SCAN+rVV10, with Bader's analysis of the density", "program": "our DFT code", "known_error": "In our tests on over 100 crystals, our DFT code's and VASP's mean charges of an element differed by 0.01 e in the median, and by about 0.3 e at most, in perchlorates, where our DFT code's match a calculation with all the electrons."}, "notes": ["A Bader charge is not an oxidation state: in a salt it's usually smaller, and in an alloy it also counts how the atoms share the space.", "Our own script averages the atoms' charges, and gives any maximum of the density on a bond between two like atoms of a non-metal or metalloid to those atoms.", "The remaining notes are on the crystal's structure and ground state.", "In a chromate or an alkali metal's vanadate, the gap in r²SCAN+rVV10 can be too wide, as four were by 15 to 23% in our tests."], "structure": {"cell": {"a": 6.852, "b": 6.252, "c": 9.557, "beta": 99.63}, "sites": [["Cs", "2e", 0.1747, 0.25, 0.029], ["Cs", "2e", 0.2385, 0.25, 0.5119], ["Cs", "2e", 0.6981, 0.25, 0.2336], ["V", "2e", 0.8071, 0.25, 0.7084], ["O", "2e", 0.6916, 0.25, 0.5378], ["O", "4f", 0.0495, 0.5294, 0.2587], ["S", "2e", 0.5844, 0.25, 0.8551]], "relaxed_in": "r²SCAN+rVV10", "starting_structure": "a guess, made by putting other elements into another crystal's structure, and relaxing or resizing it with learned potentials"}, "values": {"mean_charges_e": {"Cs": 0.84, "V": 2.09, "O": -1.13, "S": -1.21}, "mean_basin_volumes_Å3": {"Cs": 34.8, "V": 8.1, "O": 17.8, "S": 36.0}}, "ground_state": {"method": "r²SCAN+rVV10", "program": "our DFT code", "energy_above_hull_meV_per_atom": 0, "magnetic_order": "none"}, "run_times": {"this_property": ["Our DFT code, r²SCAN+rVV10 single point with Bader charges (16 atoms, 96 k-points): 12 s on 16 vCPUs (AMD EPYC)."]}}